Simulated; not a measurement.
{"property": "local vibrational modes of a defect", "host": "4H-SiC", "formula": "SiC", "defect": "N on a site of C paired with P on a site of Si", "symbol": "N_C–P_Si", "charge": "0", "space_group_of_the_host": "P6_3mc", "series": ["Local modes of P on a site of Si paired with another defect, in 4H-SiC", "Local modes of N_C–P_Si in 4H-SiC, by charge", "Local modes of N_C–P_Si(0) across hosts"], "method": "Every value is calculated by DFT, and not measured, in the plane-wave PAW program VASP 6.6.1, and is in the meta-GGA r²SCAN unless it's under another method's name. The cell has 96 sites, on the lattice of r²SCAN in our DFT code, with one mean-value k-point, a cutoff of 500 eV and the PAW files C_GW_new, N_GW_new, P_GW and Si. Each run began with a rough one in PBEsol. The form and spin that it starts from were the lowest at this charge in HSE06, in a search of many sites, shapes and spins in our DFT code, on an earlier build, in which this charge is stable for some Fermi levels. That leaves out states whose carrier spreads into the host's bands. Such a search misses a lower form in about 4% of cases. r²SCAN relaxed that start, and moved each light atom (P#2 and N#1) by ±0.02 Å along three axes. The other force constants began as the perfect supercell's in r²SCAN, with guessed springs for new bonds. Those that a local mode needs were then calculated, by further moves along it, until at least 95% of it lay along calculated moves. That analysis is by our own code. To compare methods, the screened hybrid HSE06 and the GGAs PBEsol and RPBE were each set to relax the defect in that cell, and to move it there along the highest of those modes, up to three (only the highest of a degenerate set), allowing for a small change in their shape. All keep that one lattice. Each method's own would change its values. There is no dispersion term, spin–orbit coupling, temperature or zero-point expansion of the lattice.", "lab_check": "For modes of heavier atoms, r²SCAN passed a check against 45 measured lines in semiconductors, with none in an oxide. It found no mode for one. Its harmonic values of the rest were 2.0% off on average and 9% at worst, and its changes between defects in one host were 8% off, with the right sign in 269 of the 270 that were over 3%. HSE06 was about 2% off, and PBEsol and RPBE 3 to 4% too low. Over both H and heavier atoms, 45 isotope shifts were 4.6% off. Most of the measured lines were read in abstracts, reviews and tables, and no mode in a gap of the host's bands was among them.", "known_error": "In 95 defects in oxides, nitrides and other crystals with wide gaps, a cell of about twice this size changed local modes by 0.5% on average and 2.6% at most, but for one that relaxed otherwise. A 2×2×2 k-mesh changed those of about 120 defects by 0.2% on average and 3% at most. Harder PAW files at 950 eV changed 115 defects' modes by 0.5% on average and 7% at most. Moving every atom changed three defects' by at most 0.2%. A mode near a band's edge can count as local in one cell and not in another, and one can be missed if it's weakly localised, above all in a gap, or if it lies mostly on a displaced neighbour. Under 1,000 cm⁻¹ HSE06's values, which come from its forces, are now and then rough. ", "definitions": "A local mode here lies outside the perfect crystal's phonon bands (over 1% above their top, or in a gap and 2.5% clear of them), and has at least 30% of its kinetic energy on the light atoms and their neighbours. The defect's other atoms may have modes of their own, which are given apart, and only where they were calculated and lie over 2% above the bands. The point group is that of the atoms within about 3 Å of the defect, to 0.05 Å. Modes that it makes degenerate are given as one, at their mean, since the cell's shape and its k-points can split them, and can lower the point group too. Wavenumbers are harmonic unless they're called anharmonic, and are for each element's commonest isotope. Whether a mode shows in infrared absorption or Raman scattering isn't calculated. A light atom's force constants and own wavenumbers are with every other atom held, along its three principal axes, and aren't lines of a spectrum. Its quartiles are those of the wavenumbers among which its kinetic energy along that axis is shared once all atoms move. Inside the host's bands these are rough, since they rest mostly on the perfect crystal's force constants, and are no sharp lines. A small v is a vacancy.", "structure_in_r²SCAN": {"shape": "One N lies on a 4-fold site of C, with 3 Si at 1.78 Å. One P lies 0.73 Å from a 4-fold site of Si, with 3 C at 1.80 Å and 3 Si at 2.51 to 2.52 Å. Those two atoms are 2.89 Å apart.", "point_group": "Cs", "atoms_Å": {"N#1": "0.000 0.000 0.000", "P#2": "-2.352 -1.362 0.974", "Si#3": "-0.184 -0.106 -1.769", "Si#4": "-0.186 1.634 0.685", "Si#5": "1.323 -0.982 0.684", "C#6": "-3.316 -0.118 0.092", "C#7": "-1.759 -2.818 0.088", "C#8": "-1.759 -1.018 2.643", "Si#9": "-3.332 -1.928 3.214", "Si#10": "-4.844 -1.046 0.747", "Si#11": "-3.325 -3.680 0.745"}, "largest_force_left_eV/Å": 0.009}, "electrons_in_r²SCAN": {"net_spin_μB": 0, "least_gap_within_one_spin_at_the_k_point_eV": 1.93, "energies_of_other_net_spins_above_it_unrelaxed_eV": {"2 μB": 1.94}}, "top_of_the_host's_phonon_bands_in_r²SCAN": "956 cm⁻¹, from the force constants of a perfect cell of 160 sites. Those lack the long-range field of the longest longitudinal optical waves, which may lie higher, or in a gap. Without that field a gap among the optical bands can also close, and a mode in it then isn't listed.", "local_modes": [{"r²SCAN_wavenumber_cm⁻¹": 696, "degeneracy": 1, "lies": "in the gap between the host's phonon bands, from 627 to 740 cm⁻¹", "motion": "It's mostly a motion of other atoms, with under a tenth of its kinetic energy on P#2 and N#1.", "shares_of_its_kinetic_energy": {"C#8": 0.36, "C#6": 0.25, "Si#9": 0.08, "Si#10": 0.05, "P#2": 0.04}, "moves_for_a_longest_of_1": {"P#2": "-0.11 0.05 -0.17", "Si#3": "0.04 0.03 0.02", "Si#4": "0.02 -0.01 0.05", "C#6": "0.82 0.12 -0.15", "C#7": "-0.06 -0.08 0.01", "C#8": "-0.63 -0.35 0.70", "Si#9": "0.24 0.15 -0.13", "Si#10": "-0.22 -0.11 0.07"}, "changes_of_bonds_with_those_moves": {"P#2–C#6": -0.46, "P#2–C#8": 0.55, "P#2–Si#9": -0.13}, "by_method_cm⁻¹": {"r²SCAN": 696, "HSE06": 705, "PBEsol": 692, "RPBE": 692}, "methods'_range_as_%_of_their_mean": 1.8}, {"r²SCAN_wavenumber_cm⁻¹": 695, "degeneracy": 1, "lies": "in the gap between the host's phonon bands, from 627 to 740 cm⁻¹", "motion": "It's mostly a motion of other atoms, with under a tenth of its kinetic energy on P#2 and N#1.", "shares_of_its_kinetic_energy": {"C#7": 0.36, "C#6": 0.15, "C#8": 0.13, "Si#11": 0.08, "P#2": 0.04, "Si#10": 0.04, "Si#9": 0.03}, "moves_for_a_longest_of_1": {"P#2": "-0.05 0.18 0.10", "C#6": "0.64 0.09 -0.10", "C#7": "-0.62 -0.77 0.16", "C#8": "0.36 0.22 -0.42", "Si#9": "-0.15 -0.08 0.07", "Si#10": "-0.18 -0.07 0.07", "Si#11": "0.24 0.17 -0.09"}, "changes_of_bonds_with_those_moves": {"P#2–C#7": 0.55, "P#2–C#6": -0.34, "P#2–C#8": -0.34, "P#2–Si#10": 0.1}, "isotopes_in_r²SCAN": [{"change": "¹³C in place of ¹²C at C#7", "wavenumber_cm⁻¹": 689, "shift_cm⁻¹": -6.4}], "by_method_cm⁻¹": {"r²SCAN": 695, "HSE06": 704, "PBEsol": 690, "RPBE": 690}, "methods'_range_as_%_of_their_mean": 2.1}, {"r²SCAN_wavenumber_cm⁻¹": 678, "degeneracy": 1, "lies": "in the gap between the host's phonon bands, from 627 to 740 cm⁻¹", "motion": "It's mostly a motion of other atoms, with under a tenth of its kinetic energy on P#2 and N#1.", "shares_of_its_kinetic_energy": {"C#7": 0.23, "C#6": 0.19, "C#8": 0.13, "Si#11": 0.08, "Si#10": 0.06, "Si#9": 0.05}, "moves_for_a_longest_of_1": {"N#1": "-0.05 -0.02 0.04", "P#2": "-0.07 -0.03 0.07", "Si#3": "-0.12 -0.07 -0.12", "Si#4": "-0.04 0.12 0.04", "Si#5": "0.08 -0.11 0.05", "C#6": "-0.90 -0.04 0.04", "C#7": "-0.55 -0.84 0.04", "C#8": "-0.39 -0.22 0.59", "Si#9": "0.23 0.12 -0.16", "Si#10": "0.32 0.10 -0.08", "Si#11": "0.27 0.24 -0.10"}, "changes_of_bonds_with_those_moves": {"P#2–C#7": 0.51, "P#2–C#6": 0.46, "P#2–C#8": 0.35, "P#2–Si#9": -0.36, "P#2–Si#10": -0.35, "P#2–Si#11": -0.37, "N#1–Si#4": 0.12, "N#1–Si#3": 0.17, "N#1–Si#5": 0.15}, "by_method_cm⁻¹": {"r²SCAN": 678, "HSE06": 687, "PBEsol": 671, "RPBE": 673}, "methods'_range_as_%_of_their_mean": 2.3}], "light_atoms_in_r²SCAN": [{"atom": "P#2", "neighbours_Å": {"C#7": 1.804, "C#6": 1.804, "C#8": 1.805, "Si#9": 2.51, "Si#10": 2.523, "Si#11": 2.525}, "principal_axes": [{"axis": "0.11 0.43 0.89", "force_constant_eV/Å²": 33.6, "own_wavenumber_cm⁻¹": 543, "quartiles_cm⁻¹": [320, 420, 600]}, {"axis": "-0.56 0.77 -0.30", "force_constant_eV/Å²": 33.3, "own_wavenumber_cm⁻¹": 541, "quartiles_cm⁻¹": [330, 430, 590]}, {"axis": "0.82 0.47 -0.33", "force_constant_eV/Å²": 10.6, "own_wavenumber_cm⁻¹": 305, "quartiles_cm⁻¹": [250, 270, 330]}]}, {"atom": "N#1", "neighbours_Å": {"Si#4": 1.782, "Si#3": 1.782, "Si#5": 1.784}, "principal_axes": [{"axis": "-0.43 0.89 0.18", "force_constant_eV/Å²": 28.7, "own_wavenumber_cm⁻¹": 747, "quartiles_cm⁻¹": [760, 780, 840]}, {"axis": "-0.41 -0.01 -0.91", "force_constant_eV/Å²": 28.0, "own_wavenumber_cm⁻¹": 737, "quartiles_cm⁻¹": [750, 780, 830]}, {"axis": "0.81 0.46 -0.36", "force_constant_eV/Å²": 10.4, "own_wavenumber_cm⁻¹": 449, "quartiles_cm⁻¹": [350, 430, 500]}]}], "bonds_by_method_Å": {"mean from P#2 to C#7, C#6 and C#8": {"r²SCAN": 1.804, "HSE06": 1.803, "PBEsol": 1.801, "RPBE": 1.806}, "mean from N#1 to Si#4, Si#3 and Si#5": {"r²SCAN": 1.783, "HSE06": 1.78, "PBEsol": 1.789, "RPBE": 1.79}}, "host_crystal": {"primitive_cell_Å": ["3.0779 0.0000 0.0000", "-1.5390 2.6655 0.0000", "0.0000 0.0000 10.0772"], "supercell_matrices": {"96 sites": [[4, 2, 0], [-2, 2, 0], [1, 2, 1]]}}, "run_times": ["r²SCAN relaxation, force constants and local modes, in VASP, in the small cell (96 atoms): 2,344 s on 16 vCPUs (Intel Xeon).", "HSE06 relaxation and displacements, in VASP, in the small cell (96 atoms): 1,235 s on 32 vCPUs (Intel Xeon).", "PBEsol relaxation and displacements, in VASP, in the small cell (96 atoms): 417 s on 16 vCPUs (AMD EPYC).", "RPBE relaxation and displacements, in VASP, in the small cell (96 atoms): 414 s on 16 vCPUs (AMD EPYC).", "r²SCAN single point at another spin, in VASP, in the small cell (96 atoms): 178 s on 16 vCPUs (AMD EPYC)."]}